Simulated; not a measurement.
{"formula": "LaIrZn", "space_group": "Pnma", "property": "plasma frequency and Fermi velocity", "method": {"name": "r²SCAN", "program": "The DFT code and BoltzTraP2 26.3.1", "known_error": "In our tests on 28 metals, its plasma frequencies missed the measured ones by 13% in the median and were mostly too high, most of all in the magnets Fe and FeSn, at 1.7 and 2.6 times the measured."}, "notes": ["BoltzTraP2 interpolated the bands from 360 irreducible k-points. The sums over the Fermi surface are at 300 K, without spin–orbit coupling. The plasma frequency is Drude's, unscreened. All electrons are taken to have one mean free path λ, which isn't calculated. Correlations that make electrons heavier are left out."], "structure": {"cell": {"a": 7.181, "b": 4.177, "c": 8.276}, "sites": [["La", "4c", 0.0321, 0.25, 0.1879], ["Ir", "4c", 0.2652, 0.25, 0.8815], ["Zn", "4c", 0.1398, 0.25, 0.5633]], "relaxed_in": "r²SCAN", "starting_structure": "a guess, made by putting other elements into another crystal's structure, and relaxing or resizing it with learned potentials"}, "values": {"plasma_frequency_eV": 3.59, "rms_fermi_velocity_1e5_m_per_s": 4.75, "resistivity_times_mean_free_path_1e-16_ohm_m2": 19.5, "lowest_plasma_frequency_eV": 3.1, "highest_plasma_frequency_eV": 4.28, "resistivity_times_mean_free_path_along_best_axis_1e-16_ohm_m2": 13.3, "resistivity_times_mean_free_path_along_worst_axis_1e-16_ohm_m2": 28.0}, "ground_state": {"method": "r²SCAN", "program": "dft", "energy_above_hull_meV_per_atom": 8, "magnetic_order": "none"}, "notes_on_the_results": {"notes": ["The plasma frequency is 4.28 eV along b, 3.29 along a and 3.10 along c, with a root mean square of 3.59. On their own k-mesh, these sums have 0.45 states per eV and atom at the Fermi level.", "The resistivity times λ is 13.3 × 10⁻¹⁶ Ω m² along b, 23.2 along a and 28.0 along c, with a harmonic mean of 19.5.", "The remaining notes are on the crystal's structure and ground state.", "The crystal lies 8 meV per atom above another structure of this formula, one built by analogy with a form of LaRhZn, in space group Pnma too but with its atoms arranged differently."]}, "run_times": {"this_property": ["r²SCAN single point with band energies, 5 runs (12 atoms, 200 k-points): from 15 s (bands at 69 k-points) to 26 s (bands at 320 k-points) on 16 vCPUs (AMD EPYC), summing to 1.7 min.", "BoltzTraP2, band interpolation and Boltzmann transport, 3 runs (12 atoms, 6 bands): from 4 s (69 irreducible k-points) to 4 s (360 irreducible k-points) on 4 vCPUs (AMD EPYC), summing to 12 s.", "Together these used 29 vCPU-minutes."]}}